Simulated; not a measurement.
{"formula": "Sc3NiIn5", "space_group": "P-62m", "property": "Bader charges", "method": {"name": "r²SCAN, with Bader's analysis of the density", "program": "our DFT code", "known_error": "In our tests on over 100 crystals, our DFT code's and VASP's mean charges of an element differed by 0.01 e in the median, and by about 0.3 e at most, in perchlorates, where our DFT code's match a calculation with all the electrons."}, "notes": ["Sites are numbered by element in the order of the structure's list, and are given only where an element's atoms differ by 0.05 e or more.", "A Bader charge is not an oxidation state: in a salt it's usually smaller, and in an alloy it also counts how the atoms share the space.", "Our own script averages the atoms' charges, and gives any maximum of the density on a bond between two like atoms of a non-metal or metalloid to those atoms.", "Electrons between the atoms, as in an electride, count as an atom's unless the density has a maximum there."], "structure": {"cell": {"a": 7.287, "c": 4.146}, "sites": [["Sc", "3f", 0.3869, 0, 0], ["Ni", "1a", 0, 0, 0], ["In", "2d", "1/3", "2/3", 0.5], ["In", "3g", 0.7607, 0, 0.5]], "relaxed_in": "r²SCAN", "starting_structure": "a guess, made by putting other elements into a known structure and scaling its cell"}, "values": {"mean_charges_e": {"Sc": 1.47, "Ni": -1.01, "In": -0.68}, "charges_of_unlike_sites_e": {"In1": -1.25, "In2": -0.31}, "mean_basin_volumes_Å3": {"Sc": 13.2, "Ni": 18.4, "In": 26.5}}, "ground_state": {"method": "r²SCAN", "program": "our DFT code", "energy_above_hull_meV_per_atom": 40, "magnetic_order": "none"}, "run_times": {"this_property": ["Our DFT code, r²SCAN single point with Bader charges (9 atoms, 588 k-points): 38 s on 4 vCPUs (AMD EPYC)."]}}